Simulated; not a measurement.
{"property": "nucleation of a metal on a surface: a small cluster, flat against heaped", "metal": "Sn", "atoms": 6, "substrate": "monolayer h-BN", "series": ["Sn clusters on monolayer h-BN, by the number of atoms", "Clusters of 6 atoms on monolayer h-BN, by the metal", "Clusters of 6 Sn atoms, by the substrate"], "slab": "It's one free-standing layer. Its cell has 50 atoms.", "method": "Plane-wave PAW DFT, with a dipole correction, a 2×2 k-mesh and 0.03 eV of Gaussian smearing, from which the energies are extrapolated to none. r²SCAN+rVV10 (cutoff 510 eV) chose the structures. PBEsol (510 eV) and rev-vdW-DF2 (510 eV) relaxed those again wherever they give a value, with no wider search. Each of these has its own lattice constant. HSE06+D3(BJ) (510 eV) gives single points on r²SCAN+rVV10's structures. In the DFT code each final energy had a search for lower electronic states with collinear spins, which doesn't try every magnetic order. There is no spin–orbit, zero-point or thermal term, and no vibrations were calculated. The free atom is in each method's lowest state, which needn't be the real atom's.", "search": "The learned potentials PET-MAD-S v1.6.0 and PET-OMat-S v1.0.0 (with D3) and a third one relaxed 490 random, grown and altered starts, and any that split or came within 4.3 Å of its periodic image was dropped. r²SCAN+rVV10 at 450 eV on a 1×1 k-mesh shifted off Γ began to relax 18 of their low structures, and went on with 7, of which 3 had the full settings. A potential also chose some of the relaxations' steps, but every structure here ends on DFT's own forces (at most 0.06 eV/Å, or 0.08 in the other relaxed methods).", "definitions": "A cluster is heaped if an atom sits on top of others, or stands over 1.2 Å above one and clearly further from the slab, so an upright one counts. Any other is called flat, and can be tilted, puckered or even three-dimensional. Either may be a saddle. One under which a bond of the slab has parted counts apart, as reacted. Reactions, alloying and defects weren't searched for. But for their difference, the energies are of the lower of flat and heaped, and a positive binding is a gain.", "known_errors": "This method missed our own marks against measurements. In r²SCAN+rVV10, dimers' binding on metals had a median error of 47% (0.09 eV; always guessing the measured median gives 34%), too strong in 6 of 14, with the right sign in 10 of 11 changes over 0.1 eV. Lone atoms' binding, nearly all on metals, had a median error of 26% (0.53 eV; always guessing the measured median gives 15%), too strong in 21 of 26, with the right sign in 48 of 62 changes over 0.1 eV. Whether the flat cluster of six is the lower gave the observed wetting in 50 of 59 pairs, and wrongly said 'wets' in 9 and 'does not wet' in 0, while guessing that metals alone are wetted gets 50. No nitride, silica or passivated face was among these. A search of twice the effort from another seed, on 25 random pairs of this sort, ended over 0.1 eV lower for 8 of 129 structures and as much higher for 1 (by at most 1.2 eV, or 11% of that one's binding against free atoms). It found 6 forms that the first hadn't, and missed 3. With a denser mesh (and a metal one layer thicker) or a wider sheet, the binding per atom of 12 clusters of four against free atoms moved by at most 0.09 eV (2%). Heaped less flat moved by at most 0.11 eV (10% of its mean size), but for one case whose new search missed the lowest heap, by 2.0 eV.", "doubts": ["Some of these results are doubtful; see the notes after them."], "energies_eV": {"heaped less flat, for the whole cluster (positive if flat is lower)": {"r²SCAN+rVV10": -1.4, "PBEsol": -1.61, "rev-vdW-DF2": -1.28, "HSE06+D3(BJ)": -1.23}, "binding per atom, against lone adatoms": {"r²SCAN+rVV10": 2.22, "PBEsol": 2.44, "rev-vdW-DF2": 2.23, "HSE06+D3(BJ)": 2.19}, "binding of the last atom, against a lone adatom": {"r²SCAN+rVV10": 3.13, "PBEsol": 3.39, "rev-vdW-DF2": 3.05}, "binding per atom, against free atoms": {"r²SCAN+rVV10": 2.77, "PBEsol": 2.93, "rev-vdW-DF2": 2.75, "HSE06+D3(BJ)": 2.78}, "binding against two clusters, of 4 and 2 atoms": {"r²SCAN+rVV10": 3.82, "PBEsol": 4.29, "rev-vdW-DF2": 3.58, "HSE06+D3(BJ)": 3.57}, "binding against two clusters, of 3 and 3 atoms": {"r²SCAN+rVV10": 4.39, "PBEsol": 4.99, "rev-vdW-DF2": 4.25}}, "agreement_on_the_sign": {"heaped less flat, for the whole cluster (positive if flat is lower)": "all 4 DFT methods agree", "binding per atom, against lone adatoms": "all 4 DFT methods agree"}, "structures_in_r²SCAN+rVV10": {"surface_cell_ang": [[12.5, 0.0], [6.25, 10.82]], "flat": {"shape": "planar", "raised_atoms": 0, "distances_between_neighbours_ang": [2.71, 2.72, 2.87, 2.87, 2.91, 2.95, 2.95, 3.02, 3.02], "each_atom's_nearest_in_the_slab_ang": ["N 3.48", "B 3.88", "N 3.72", "N 3.92", "N 3.87", "N 3.84"], "heights_over_the_clean_slab's_highest_atom_but_H_ang": [3.44, 3.78, 3.52, 3.75, 3.77, 3.69], "largest_move_of_a_slab_atom_but_H_ang": 0.1, "bader_charge_e": 0.11, "atoms'_Hirshfeld_moments_muB": [0.0, 0.0, 0.0, 0.0, 0.0, 0.0], "moment_of_the_cell_muB": 0.0, "highest_filled_and_lowest_empty_level_on_the_mesh_from_the_vacuum_eV": [-4.8, -3.54], "binding_within_the_cluster_lifted_off_and_frozen_eV": 14.33, "binding_of_that_frozen_cluster_to_the_slab_eV": 0.9, "distance_to_its_periodic_image_ang": 5.2, "atoms_from_its_middle_ang": ["Sn -2.54 0.49 -0.22", "Sn 0.31 1.42 0.12", "Sn 2.54 -0.49 -0.14", "Sn 1.71 -3.23 0.09", "Sn -0.32 -1.42 0.11", "Sn -1.71 3.23 0.04"], "nearest_slab_atoms_ang": ["N -2.34 0.59 -3.69", "B -3.59 -0.13 -3.66", "N 2.66 0.59 -3.70", "B 1.41 -0.13 -3.74", "B -2.34 2.04 -3.69", "B 3.91 -0.13 -3.67", "B -1.08 -0.13 -3.71", "N -1.09 2.76 -3.72", "N -1.09 -1.57 -3.69", "B -1.08 4.20 -3.67", "B 0.16 2.03 -3.71", "N 2.66 -3.74 -3.68", "N 1.41 -1.57 -3.76", "B 0.17 -2.30 -3.71", "N 3.91 -1.58 -3.68", "N 0.16 0.59 -3.73", "B 1.41 -4.46 -3.66"]}, "heaped": {"shape": "three-dimensional", "raised_atoms": 3, "distances_between_neighbours_ang": [2.87, 2.88, 2.88, 2.88, 2.89, 2.9, 2.9, 2.9, 3.24, 3.31, 3.32, 3.38, 3.38], "each_atom's_nearest_in_the_slab_ang": ["N 3.48", "N 3.68", "N 3.68", "B 6.05", "N 5.83", "N 5.80"], "heights_over_the_clean_slab's_highest_atom_but_H_ang": [3.41, 3.58, 3.57, 5.98, 5.75, 5.73], "largest_move_of_a_slab_atom_but_H_ang": 0.06, "bader_charge_e": 0.05, "atoms'_Hirshfeld_moments_muB": [0.0, 0.0, 0.0, 0.0, 0.0, 0.0], "moment_of_the_cell_muB": 0.0, "highest_filled_and_lowest_empty_level_on_the_mesh_from_the_vacuum_eV": [-5.22, -3.39], "binding_within_the_cluster_lifted_off_and_frozen_eV": 16.06, "binding_of_that_frozen_cluster_to_the_slab_eV": 0.57, "distance_to_its_periodic_image_ang": 9.0, "atoms_from_its_middle_ang": ["Sn 0.99 -0.53 -1.26", "Sn -0.33 2.04 -1.09", "Sn -1.89 -0.81 -1.10", "Sn -0.94 0.51 1.31", "Sn 1.90 0.87 1.08", "Sn 0.27 -2.08 1.06"], "nearest_slab_atoms_ang": ["N 1.17 -0.64 -4.73", "N -1.33 -0.64 -4.73", "N -0.07 1.53 -4.73", "B -2.58 -1.36 -4.70", "B 1.18 0.81 -4.72", "B -0.08 -1.36 -4.72", "B -0.08 2.97 -4.69", "B 2.43 -1.36 -4.69", "B -1.33 0.81 -4.72"]}}, "states_in_HSE06+D3(BJ)": {"flat": {"moment_of_the_cell_muB": 0.0, "highest_filled_and_lowest_empty_level_on_the_mesh_from_the_vacuum_eV": [-4.84, -3.3]}, "heaped": {"moment_of_the_cell_muB": 0.0, "highest_filled_and_lowest_empty_level_on_the_mesh_from_the_vacuum_eV": [-5.38, -3.17]}, "clean slab": {"band_edges_from_the_vacuum_on_a_3x3_mesh_through_Gamma_eV": [-6.57, -0.9]}, "D3's_part_of_heaped_less_flat_which_can_jump_with_coordination_eV": 0.49}, "beyond_DFT": "RPA single points on r²SCAN+rVV10's structures put the heaped cluster -1.49 eV from the flat one. They take PBEsol's orbitals without spin, a cutoff of 570 eV, a screening cutoff of 300 eV and the same k-mesh, and their convergence in those wasn't tested.", "lone_adatom": {"binding_against_the_free_atom_eV": {"r²SCAN+rVV10": 0.55, "PBEsol": 0.49, "rev-vdW-DF2": 0.52, "HSE06+D3(BJ)": 0.59}, "in_r²SCAN+rVV10": {"each_atom's_nearest_in_the_slab_ang": ["N 2.64"], "heights_over_the_clean_slab's_highest_atom_but_H_ang": [2.83], "largest_move_of_a_slab_atom_but_H_ang": 0.19, "bader_charge_e": 0.03, "atoms'_Hirshfeld_moments_muB": [1.7], "moment_of_the_cell_muB": 2.0, "highest_filled_and_lowest_empty_level_on_the_mesh_from_the_vacuum_eV": [-4.13, -2.49]}}, "free_atom's_unpaired_electrons": {"r²SCAN+rVV10": 2.0, "PBEsol": 2.0, "rev-vdW-DF2": 2.0, "HSE06+D3(BJ)": 2.0}, "clean_slab_in_r²SCAN+rVV10": {"band_edges_from_the_vacuum_on_a_3x3_mesh_through_Gamma_eV": [-6.04, -0.84]}, "other_runs": "Those of the lone adatom, the clean slab and the other references are in this pair's record of two atoms, and each smaller cluster's in its own.", "notes_on_the_results": {"doubts": ["The program questioned the state or energy of the free atom in PBEsol (fractionally_occupied_shell) and the free atom in rev-vdW-DF2 (fractionally_occupied_shell)."]}, "run_times": ["relaxations with a learned potential, and not DFT, 5 runs (56 atoms): 1 to 17 s each on one shared H100.", "search for a cluster's structures on the learned potential PET-MAD-S v1.6.0 (56 atoms): 472 s on 8 vCPUs (AMD EPYC).", "search for a cluster's structures on the learned potential PET-OMat-S v1.0.0 (56 atoms): 529 s on 8 vCPUs (AMD EPYC).", "r²SCAN+rVV10 points of a first look at a cluster, in the DFT code, 11 runs (56 atoms): 43 to 188 s each on 8 vCPUs (AMD EPYC, AMD EPYC 9755, Intel Xeon).", "r²SCAN+rVV10 points of a first look at a cluster (first steps chosen on PET-MAD-S v1.6.0, corrected to them), in the DFT code, 5 runs (56 atoms): 47 to 134 s each on 8 vCPUs (AMD EPYC, AMD EPYC 9755).", "r²SCAN+rVV10 points of a first look at a cluster (first steps chosen on PET-OMat-S v1.0.0, corrected to them), in the DFT code, 2 runs (56 atoms): 58 to 146 s each on 8 vCPUs (AMD EPYC 9755, Intel Xeon).", "r²SCAN+rVV10 points that relax a cluster (first steps chosen on PET-MAD-S v1.6.0, corrected to them), in the DFT code (56 atoms): 125 s on 8 vCPUs (Intel Xeon).", "r²SCAN+rVV10 points that relax a cluster, with the search for lower states, in the DFT code, 3 runs (56 atoms): 77 to 149 s each on 16 vCPUs (AMD EPYC, Intel Xeon 6975P-C).", "PBEsol points that relax a cluster, with the search for lower states, in the DFT code, 2 runs (56 atoms): 42 to 44 s each on 16 vCPUs (AMD EPYC 9755, Intel Xeon 6975P-C).", "rev-vdW-DF2 points that relax a cluster, with the search for lower states, in the DFT code, 2 runs (56 atoms): 80 to 100 s each on 16 vCPUs (Intel Xeon).", "HSE06+D3(BJ) single point of a cluster on its slab, with the search for lower states, in the DFT code, 2 runs (56 atoms): 235 to 259 s each on 32 vCPUs (AMD EPYC).", "r²SCAN+rVV10 single points of a cluster lifted off its slab, with the search for lower states, in the DFT code, 2 runs (6 atoms): 122 to 194 s each on 8 vCPUs (AMD EPYC 9755).", "RPA single points on PBEsol's orbitals in the DFT code (56 atoms): 546 s on one H100."]}